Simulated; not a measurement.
{"series": "Adsorption of the radicals CH3, NH2, OH and F on 4H-SiC(0001), with one OH on each top Si atom", "what_changes": "the element", "about": "These values are gathered from the members' own records, and the series may have further members that aren't given here. A pair of members is compared in the methods that have both. The methods disagree on it if two put it in opposite orders, each by more than any stated margin, and it's otherwise too close to tell if one is within that margin. Signs are counted likewise. A percentage is null where the mean size is within the margin. Agreement between methods doesn't show that they're right.", "quantities": [{"quantity": "adsorption energy, in eV", "methods_and_checks": ["Plane-wave PAW DFT, with one adsorbate in a periodic slab's cell. A learned potential proposed the poses, r²SCAN+rVV10 relaxed the best, and the other functionals took its lowest structure, which they relaxed again on metals and left as it was elsewhere, so another form may be lower in them. Each value is for the lowest structure found in which the adsorbate stays whole, counted from the clean slab and the free adsorbate, and is negative for binding. A member that reacted in every start, or in effect in its lowest structure, is missing. Reactions weren't searched for and no barrier was calculated, so a member with no remark on a lower product may be only metastable too. Members can also differ in their cell, as each one's coverage shows, and unlike surfaces in their slab's thickness and in how fully they're ended."], "members": [{"member": "NH2", "note": "1.0 per nm²; hydrogen-bonded; its class is unchecked against measurements", "r²SCAN+rVV10": -0.35, "rev-vdW-DF2": -0.36, "RPBE-D3": -0.27, "HSE06-D3": -0.31, "ωB97M-V": -0.27}, {"member": "OH", "note": "1.0 per nm²; hydrogen-bonded; on a denser k-mesh than usual; this state may have a partly filled band, so its energy may depend more than usual on the coverage; the search also met a lower product of a reaction, at -0.65 eV in r²SCAN+rVV10; that product may have a partly filled band, so its energy may depend more than usual on the coverage; its class is unchecked against measurements; its own record has a doubt", "r²SCAN+rVV10": -0.51, "rev-vdW-DF2": -0.89, "RPBE-D3": -0.5}, {"member": "F", "note": "1.0 per nm²; hydrogen-bonded; on a denser k-mesh than usual; this state may have a partly filled band, so its energy may depend more than usual on the coverage; its class is unchecked against measurements; its own record has a doubt", "r²SCAN+rVV10": -1.81, "rev-vdW-DF2": -2.22, "RPBE-D3": -1.79}], "agreement": {"margin": 0.05, "all methods": {"on_each_member's_sign": {"agree": 3, "disagree": 0}, "on_each_pair's_order": {"agree": 3, "disagree": 0}}, "rev-vdW-DF2 against r²SCAN+rVV10": {"on_each_member's_sign": {"agree": 3, "disagree": 0}, "on_each_pair's_order": {"agree": 3, "disagree": 0}, "mean_difference": -0.267, "mean_absolute_difference_as_percent_of_the_mean_size": 30.0, "mean_absolute_difference_in_changes_between_members_as_percent_of_their_mean_size": 27.4}, "RPBE-D3 against r²SCAN+rVV10": {"on_each_member's_sign": {"agree": 3, "disagree": 0}, "on_each_pair's_order": {"agree": 3, "disagree": 0}, "mean_difference": 0.0367, "mean_absolute_difference_as_percent_of_the_mean_size": 4.1, "mean_absolute_difference_in_changes_between_members_as_percent_of_their_mean_size": 4.8}}}]}